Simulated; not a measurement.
{"formula": "Cu5Ge2Se7", "space_group": "C2", "property": "plasma frequency and Fermi velocity", "method": {"name": "r²SCAN", "program": "The DFT code and BoltzTraP2 26.3.1", "known_error": "In our tests on 28 metals, its plasma frequencies missed the measured ones by 13% in the median and were mostly too high, most of all in the magnets Fe and FeSn, at 1.7 and 2.6 times the measured."}, "notes": ["BoltzTraP2 interpolated the bands from 516 irreducible k-points. The sums over the Fermi surface are at 300 K, without spin–orbit coupling. The plasma frequency is Drude's, unscreened. All electrons are taken to have one mean free path λ, which isn't calculated. Correlations that make electrons heavier are left out."], "structure": {"cell": {"a": 12.351, "b": 5.574, "c": 8.733, "beta": 98.09}, "sites": [["Cu", "2a", 0, 0, 0], ["Cu", "4c", 0.1435, 0.0139, 0.431], ["Cu", "4c", 0.2122, 0.5065, 0.142], ["Ge", "4c", 0.0731, 0.494, 0.7208], ["Se", "2b", 0, 0.7583, 0.5], ["Se", "4c", 0.0731, 0.2502, 0.213], ["Se", "4c", 0.1447, 0.7571, 0.9284], ["Se", "4c", 0.2181, 0.2572, 0.6442]], "relaxed_in": "r²SCAN", "starting_structure": "a guess, made by putting other elements into another crystal's structure, and relaxing or resizing it with learned potentials"}, "values": {"plasma_frequency_eV": 2.08, "rms_fermi_velocity_1e5_m_per_s": 3.14, "resistivity_times_mean_free_path_1e-16_ohm_m2": 38.4, "lowest_plasma_frequency_eV": 1.75, "highest_plasma_frequency_eV": 2.27, "resistivity_times_mean_free_path_along_best_axis_1e-16_ohm_m2": 32.3, "resistivity_times_mean_free_path_along_worst_axis_1e-16_ohm_m2": 50.8}, "ground_state": {"method": "r²SCAN", "program": "dft", "energy_above_hull_meV_per_atom": 0, "magnetic_order": "none"}, "notes_on_the_results": {"notes": ["The plasma frequency is 2.27 eV along b, 2.17 along [101] and 1.75 at 20° from [10−1], with a root mean square of 2.08. On their own k-mesh, these sums have 0.36 states per eV and atom at the Fermi level.", "The resistivity times λ is 32.3 × 10⁻¹⁶ Ω m² along b, 36.5 at 6° from [101] and 50.8 at 23° from c, with a harmonic mean of 38.4."]}, "run_times": {"this_property": ["r²SCAN single point with band energies, 5 runs (14 atoms, 180 k-points): from 21 s (bands at 73 k-points) to 85 s (bands at 516 k-points) on 16 vCPUs, summing to 5.1 min.", "BoltzTraP2, band interpolation and Boltzmann transport, 3 runs (14 atoms, 4 bands): from 3 s (73 irreducible k-points) to 5 s (516 irreducible k-points) on 4 vCPUs (AMD EPYC), summing to 11 s.", "Together these used 82 vCPU-minutes."]}}